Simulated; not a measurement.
{"series": "Guests on sites of Cu at the top of the slip by 1/2[1 -1 0] on (1 1 0) in fcc Cu", "what_changes": "the guest", "about": "These values are gathered from the members' own records, and the series may have further members that aren't given here. A pair of members is compared in the methods that have both. The methods disagree on it if two put it in opposite orders, each by more than any stated margin, and it's otherwise too close to tell if one is within that margin. Signs are counted likewise. A percentage is null where the mean size is within the margin. Agreement between methods doesn't show that they're right.", "quantities": [{"quantity": "the segregation energy on the site nearest the fault's middle, in eV", "methods_and_checks": ["Each energy is against a site far from the fault, and is negative where the fault binds the guest. r²SCAN relaxed a member in the DFT code, with plane waves and PAW, and any other functional is a single point on that structure, scaled to its own volume but for HSE06 and TASK. These segregation energies haven't been checked against measurements."], "members": [{"member": "a vacancy of Cu", "r2SCAN": -0.925, "PBEsol": -0.984, "RPBE": -0.823}, {"member": "Li on a site of Cu", "r2SCAN": -0.163, "PBEsol": -0.167, "RPBE": -0.134}, {"member": "Be on a site of Cu", "r2SCAN": -0.335, "PBEsol": -0.353, "RPBE": -0.337}, {"member": "Mg on a site of Cu", "r2SCAN": -0.099, "PBEsol": -0.106, "RPBE": -0.083}, {"member": "Al on a site of Cu", "r2SCAN": 0.022, "PBEsol": -0.01, "RPBE": 0.009}, {"member": "Si on a site of Cu", "r2SCAN": -0.215, "PBEsol": -0.239, "RPBE": -0.243}, {"member": "P on a site of Cu", "r2SCAN": -0.647, "PBEsol": -0.635, "RPBE": -0.611}, {"member": "S on a site of Cu", "r2SCAN": -0.808, "PBEsol": -0.78, "RPBE": -0.702}, {"member": "Cl on a site of Cu", "r2SCAN": -0.743, "PBEsol": -0.699, "RPBE": -0.625}, {"member": "Ca on a site of Cu", "r2SCAN": -0.615, "PBEsol": -0.576, "RPBE": -0.554}, {"member": "Sc on a site of Cu", "note": "The two farthest sites differ by 0.027 eV, or 10% of the largest energy near the fault, so the reference is that uncertain.", "r2SCAN": -0.275, "PBEsol": -0.255, "RPBE": -0.226}, {"member": "Ti on a site of Cu", "note": "The two farthest sites differ by 0.030 eV, or 28% of the largest energy near the fault, so the reference is that uncertain.", "r2SCAN": -0.01, "PBEsol": -0.002, "RPBE": 0.017}, {"member": "V on a site of Cu", "r2SCAN": 0.053, "PBEsol": 0.092, "RPBE": 0.078}, {"member": "Cr on a site of Cu", "r2SCAN": 0.039, "PBEsol": 0.093, "RPBE": 0.066}, {"member": "Mn on a site of Cu", "r2SCAN": 0.028, "PBEsol": 0.074, "RPBE": 0.052}, {"member": "Fe on a site of Cu", "r2SCAN": -0.023, "PBEsol": 0.089, "RPBE": 0.047}, {"member": "Co on a site of Cu", "r2SCAN": 0.076, "PBEsol": 0.13, "RPBE": 0.093}, {"member": "Ni on a site of Cu", "r2SCAN": 0.089, "PBEsol": 0.092, "RPBE": 0.078}, {"member": "Zn on a site of Cu", "r2SCAN": -0.05, "PBEsol": -0.062, "RPBE": -0.05}, {"member": "Ga on a site of Cu", "r2SCAN": -0.097, "PBEsol": -0.12, "RPBE": -0.102}, {"member": "Ge on a site of Cu", "r2SCAN": -0.223, "PBEsol": -0.241, "RPBE": -0.218}, {"member": "As on a site of Cu", "r2SCAN": -0.404, "PBEsol": -0.398, "RPBE": -0.36}, {"member": "Se on a site of Cu", "r2SCAN": -0.552, "PBEsol": -0.518, "RPBE": -0.469}, {"member": "Y on a site of Cu", "note": "The two farthest sites differ by 0.032 eV, or 5% of the largest energy near the fault, so the reference is that uncertain.", "r2SCAN": -0.686, "PBEsol": -0.649, "RPBE": -0.598}, {"member": "Zr on a site of Cu", "note": "The two farthest sites differ by 0.034 eV, or 10% of the largest energy near the fault, so the reference is that uncertain.", "r2SCAN": -0.351, "PBEsol": -0.323, "RPBE": -0.265}, {"member": "Nb on a site of Cu", "note": "The two farthest sites differ by 0.030 eV, or 20% of the largest energy near the fault, so the reference is that uncertain.", "r2SCAN": -0.07, "PBEsol": -0.049, "RPBE": -0.002}, {"member": "Mo on a site of Cu", "r2SCAN": 0.096, "PBEsol": 0.114, "RPBE": 0.141}, {"member": "Ru on a site of Cu", "r2SCAN": 0.227, "PBEsol": 0.243, "RPBE": 0.232}, {"member": "Rh on a site of Cu", "r2SCAN": 0.193, "PBEsol": 0.212, "RPBE": 0.192}, {"member": "Pd on a site of Cu", "r2SCAN": 0.078, "PBEsol": 0.104, "RPBE": 0.085}, {"member": "Ag on a site of Cu", "r2SCAN": -0.058, "PBEsol": -0.033, "RPBE": -0.042}, {"member": "Cd on a site of Cu", "r2SCAN": -0.133, "PBEsol": -0.122, "RPBE": -0.116}, {"member": "In on a site of Cu", "r2SCAN": -0.148, "PBEsol": -0.156, "RPBE": -0.133}, {"member": "Sb on a site of Cu", "r2SCAN": -0.246, "PBEsol": -0.264, "RPBE": -0.229}, {"member": "Te on a site of Cu", "r2SCAN": -0.398, "PBEsol": -0.397, "RPBE": -0.359}, {"member": "La on a site of Cu", "note": "The two farthest sites differ by 0.038 eV, or 4% of the largest energy near the fault, so the reference is that uncertain.", "r2SCAN": -0.97, "PBEsol": -0.935, "RPBE": -0.872}, {"member": "Hf on a site of Cu", "note": "The two farthest sites differ by 0.032 eV, or 13% of the largest energy near the fault, so the reference is that uncertain.", "r2SCAN": -0.244, "PBEsol": -0.231, "RPBE": -0.185}, {"member": "Ta on a site of Cu", "note": "The two farthest sites differ by 0.032 eV, or 20% of the largest energy near the fault, so the reference is that uncertain.", "r2SCAN": 0.005, "PBEsol": 0.012, "RPBE": 0.058}, {"member": "W on a site of Cu", "r2SCAN": 0.161, "PBEsol": 0.168, "RPBE": 0.201}, {"member": "Re on a site of Cu", "r2SCAN": 0.251, "PBEsol": 0.259, "RPBE": 0.272}, {"member": "Os on a site of Cu", "r2SCAN": 0.295, "PBEsol": 0.303, "RPBE": 0.3}, {"member": "Ir on a site of Cu", "r2SCAN": 0.271, "PBEsol": 0.283, "RPBE": 0.269}, {"member": "Pt on a site of Cu", "r2SCAN": 0.158, "PBEsol": 0.176, "RPBE": 0.161}, {"member": "Au on a site of Cu", "r2SCAN": -0.01, "PBEsol": 0.011, "RPBE": 0.004}, {"member": "Pb on a site of Cu", "r2SCAN": -0.349, "PBEsol": -0.356, "RPBE": -0.321}, {"member": "Bi on a site of Cu", "r2SCAN": -0.436, "PBEsol": -0.448, "RPBE": -0.391}], "agreement": {"margin": 0.01, "all methods": {"on_each_member's_sign": {"agree": 40, "disagree": 1, "too_close_to_tell": 5}, "on_each_pair's_order": {"agree": 985, "disagree": 21, "too_close_to_tell": 29}}, "PBEsol against r2SCAN": {"on_each_member's_sign": {"agree": 41, "disagree": 1, "too_close_to_tell": 4}, "on_each_pair's_order": {"agree": 997, "disagree": 13, "too_close_to_tell": 25}, "mean_difference": 0.0128, "mean_absolute_difference_as_percent_of_the_mean_size": 8.7, "mean_absolute_difference_in_changes_between_members_as_percent_of_their_mean_size": 8.3}, "RPBE against r2SCAN": {"on_each_member's_sign": {"agree": 40, "disagree": 1, "too_close_to_tell": 5}, "on_each_pair's_order": {"agree": 996, "disagree": 14, "too_close_to_tell": 25}, "mean_difference": 0.0336, "mean_absolute_difference_as_percent_of_the_mean_size": 13.5, "mean_absolute_difference_in_changes_between_members_as_percent_of_their_mean_size": 10.8}}}, {"quantity": "the segregation energy on the next site, 1.9 Å from the fault's middle, in eV", "methods_and_checks": ["Each energy is against a site far from the fault, and is negative where the fault binds the guest. r²SCAN relaxed a member in the DFT code, with plane waves and PAW, and any other functional is a single point on that structure, scaled to its own volume but for HSE06 and TASK. These segregation energies haven't been checked against measurements."], "members": [{"member": "a vacancy of Cu", "r2SCAN": -0.03, "PBEsol": -0.025, "RPBE": -0.022}, {"member": "Li on a site of Cu", "r2SCAN": -0.028, "PBEsol": -0.024, "RPBE": -0.022}, {"member": "Be on a site of Cu", "r2SCAN": -0.039, "PBEsol": -0.044, "RPBE": -0.035}, {"member": "Mg on a site of Cu", "r2SCAN": -0.115, "PBEsol": -0.117, "RPBE": -0.102}, {"member": "Al on a site of Cu", "r2SCAN": -0.09, "PBEsol": -0.097, "RPBE": -0.073}, {"member": "Si on a site of Cu", "r2SCAN": -0.105, "PBEsol": -0.111, "RPBE": -0.09}, {"member": "P on a site of Cu", "r2SCAN": -0.172, "PBEsol": -0.168, "RPBE": -0.148}, {"member": "S on a site of Cu", "r2SCAN": -0.166, "PBEsol": -0.167, "RPBE": -0.142}, {"member": "Cl on a site of Cu", "r2SCAN": -0.14, "PBEsol": -0.136, "RPBE": -0.124}, {"member": "Ca on a site of Cu", "r2SCAN": -0.318, "PBEsol": -0.303, "RPBE": -0.301}, {"member": "Sc on a site of Cu", "note": "The two farthest sites differ by 0.027 eV, or 10% of the largest energy near the fault, so the reference is that uncertain.", "r2SCAN": -0.211, "PBEsol": -0.209, "RPBE": -0.191}, {"member": "Ti on a site of Cu", "note": "The two farthest sites differ by 0.030 eV, or 28% of the largest energy near the fault, so the reference is that uncertain.", "r2SCAN": -0.109, "PBEsol": -0.113, "RPBE": -0.094}, {"member": "V on a site of Cu", "r2SCAN": -0.046, "PBEsol": -0.044, "RPBE": -0.04}, {"member": "Cr on a site of Cu", "r2SCAN": -0.048, "PBEsol": -0.031, "RPBE": -0.036}, {"member": "Mn on a site of Cu", "r2SCAN": -0.063, "PBEsol": -0.036, "RPBE": -0.042}, {"member": "Fe on a site of Cu", "r2SCAN": -0.009, "PBEsol": 0.007, "RPBE": 0.006}, {"member": "Co on a site of Cu", "r2SCAN": 0.037, "PBEsol": 0.052, "RPBE": 0.042}, {"member": "Ni on a site of Cu", "r2SCAN": 0.043, "PBEsol": 0.043, "RPBE": 0.036}, {"member": "Zn on a site of Cu", "r2SCAN": -0.041, "PBEsol": -0.044, "RPBE": -0.036}, {"member": "Ga on a site of Cu", "r2SCAN": -0.073, "PBEsol": -0.079, "RPBE": -0.062}, {"member": "Ge on a site of Cu", "r2SCAN": -0.101, "PBEsol": -0.108, "RPBE": -0.083}, {"member": "As on a site of Cu", "r2SCAN": -0.13, "PBEsol": -0.134, "RPBE": -0.107}, {"member": "Se on a site of Cu", "r2SCAN": -0.147, "PBEsol": -0.15, "RPBE": -0.127}, {"member": "Y on a site of Cu", "note": "The two farthest sites differ by 0.032 eV, or 5% of the largest energy near the fault, so the reference is that uncertain.", "r2SCAN": -0.4, "PBEsol": -0.387, "RPBE": -0.363}, {"member": "Zr on a site of Cu", "note": "The two farthest sites differ by 0.034 eV, or 10% of the largest energy near the fault, so the reference is that uncertain.", "r2SCAN": -0.269, "PBEsol": -0.267, "RPBE": -0.23}, {"member": "Nb on a site of Cu", "note": "The two farthest sites differ by 0.030 eV, or 20% of the largest energy near the fault, so the reference is that uncertain.", "r2SCAN": -0.153, "PBEsol": -0.159, "RPBE": -0.124}, {"member": "Mo on a site of Cu", "r2SCAN": -0.056, "PBEsol": -0.068, "RPBE": -0.043}, {"member": "Ru on a site of Cu", "r2SCAN": 0.034, "PBEsol": 0.032, "RPBE": 0.035}, {"member": "Rh on a site of Cu", "r2SCAN": 0.039, "PBEsol": 0.039, "RPBE": 0.037}, {"member": "Pd on a site of Cu", "r2SCAN": 0.008, "PBEsol": 0.01, "RPBE": 0.009}, {"member": "Ag on a site of Cu", "r2SCAN": -0.049, "PBEsol": -0.045, "RPBE": -0.041}, {"member": "Cd on a site of Cu", "r2SCAN": -0.111, "PBEsol": -0.108, "RPBE": -0.097}, {"member": "In on a site of Cu", "r2SCAN": -0.156, "PBEsol": -0.156, "RPBE": -0.133}, {"member": "Sb on a site of Cu", "r2SCAN": -0.195, "PBEsol": -0.199, "RPBE": -0.158}, {"member": "Te on a site of Cu", "r2SCAN": -0.211, "PBEsol": -0.215, "RPBE": -0.176}, {"member": "La on a site of Cu", "note": "The two farthest sites differ by 0.038 eV, or 4% of the largest energy near the fault, so the reference is that uncertain.", "r2SCAN": -0.526, "PBEsol": -0.507, "RPBE": -0.491}, {"member": "Hf on a site of Cu", "note": "The two farthest sites differ by 0.032 eV, or 13% of the largest energy near the fault, so the reference is that uncertain.", "r2SCAN": -0.255, "PBEsol": -0.258, "RPBE": -0.223}, {"member": "Ta on a site of Cu", "note": "The two farthest sites differ by 0.032 eV, or 20% of the largest energy near the fault, so the reference is that uncertain.", "r2SCAN": -0.163, "PBEsol": -0.172, "RPBE": -0.133}, {"member": "W on a site of Cu", "r2SCAN": -0.074, "PBEsol": -0.087, "RPBE": -0.053}, {"member": "Re on a site of Cu", "r2SCAN": -0.007, "PBEsol": -0.018, "RPBE": 0.004}, {"member": "Os on a site of Cu", "r2SCAN": 0.027, "PBEsol": 0.022, "RPBE": 0.035}, {"member": "Ir on a site of Cu", "r2SCAN": 0.039, "PBEsol": 0.036, "RPBE": 0.043}, {"member": "Pt on a site of Cu", "r2SCAN": 0.018, "PBEsol": 0.017, "RPBE": 0.023}, {"member": "Au on a site of Cu", "r2SCAN": -0.032, "PBEsol": -0.031, "RPBE": -0.021}, {"member": "Pb on a site of Cu", "r2SCAN": -0.204, "PBEsol": -0.208, "RPBE": -0.175}, {"member": "Bi on a site of Cu", "r2SCAN": -0.244, "PBEsol": -0.249, "RPBE": -0.207}], "agreement": {"margin": 0.01, "all methods": {"on_each_member's_sign": {"agree": 43, "disagree": 0, "too_close_to_tell": 3}, "on_each_pair's_order": {"agree": 939, "disagree": 0, "too_close_to_tell": 96}}, "PBEsol against r2SCAN": {"on_each_member's_sign": {"agree": 43, "disagree": 0, "too_close_to_tell": 3}, "on_each_pair's_order": {"agree": 954, "disagree": 0, "too_close_to_tell": 81}, "mean_difference": 0.000543, "mean_absolute_difference_as_percent_of_the_mean_size": 5.2, "mean_absolute_difference_in_changes_between_members_as_percent_of_their_mean_size": 7.0}, "RPBE against r2SCAN": {"on_each_member's_sign": {"agree": 43, "disagree": 0, "too_close_to_tell": 3}, "on_each_pair's_order": {"agree": 952, "disagree": 0, "too_close_to_tell": 83}, "mean_difference": 0.0167, "mean_absolute_difference_as_percent_of_the_mean_size": 14.2, "mean_absolute_difference_in_changes_between_members_as_percent_of_their_mean_size": 10.3}}}]}